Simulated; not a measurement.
{"formula": "Fr5HBr4", "space_group": "I4/mmm", "property": "relaxed structure and formation energy", "method": {"name": "r²SCAN+rVV10", "program": "dft", "known_error": "On compounds with a large volume per atom in our tests, it missed measured formation enthalpies by 0.06 eV per atom and volumes by 1.7% on average."}, "notes": ["The values with spin–orbit coupling rest on a further run, with no atom moved. All the others leave it out.", "The hull is built from a list of measured and predicted phases of these elements, in the same method. Most of those were relaxed by a learned potential and then loosely by DFT, which in a few left the potential's cell as it was.", "A label such as Fr1 counts that element's sites, in the structure's order.", "Our list of phases has no other structure of this formula, so none was compared.", "Nearly all the compounds of Fr from which the hull is built are copies of like elements' compounds, so a missing competing phase is likelier than usual.", "Francium has no stable isotope, so this crystal is radioactive.", "The gap in r²SCAN+rVV10 is typically 20 to 30% too narrow, by our tests."], "values": {"formation_energy_eV_per_atom": -1.574, "energy_above_hull_meV_per_atom": 66, "band_gap_eV": 2.76, "gap_is_direct": false, "least_direct_gap_eV": 3.05, "density_g_per_cm3": 4.99, "volume_Å3_per_atom": 47.8, "magnetic_order": "none", "formation_energy_with_spin_orbit_eV_per_atom": -1.574, "band_gap_with_spin_orbit_eV": 2.74, "least_direct_gap_with_spin_orbit_eV": 3.03, "dimensions_of_bonding": 3, "is_polar": false, "nearest_neighbours_Å": {"Fr–H": 3.35, "Fr–Br": 3.58}, "neighbours": {"Fr1": "2 Br at 3.58 Å (Br–Fr–Br 180°) and 4 H at 3.64 Å [FrBr₂H₄ octahedron]", "Fr2": "6 Br (1 at 3.64, 4 at 3.65 and 1 at 3.71 Å) [FrBr₆ octahedron]", "Fr3": "1 H at 3.35 Å and 5 Br (4 at 3.65 and 1 at 3.73 Å) [FrHBr₅ octahedron, uneven bonds, angles 86 to 94°]", "H": "6 Fr (2 at 3.35 and 4 at 3.64 Å)", "Br1": "6 Fr (1 at 3.58, 1 at 3.64 and 4 at 3.65 Å)", "Br2": "6 Fr (4 at 3.65, 1 at 3.71 and 1 at 3.73 Å)"}, "lowest_mixture_of_other_formulas": [{"formula": "FrBr", "space_group": "Pm-3m", "share_of_atoms": 0.8, "formation_energy_eV_per_atom": -1.992, "structure_is_by_analogy": true}, {"formula": "FrH", "space_group": "Fm-3m", "share_of_atoms": 0.2, "formation_energy_eV_per_atom": -0.226, "structure_is_by_analogy": true}], "energy_above_that_mixture_meV_per_atom": 66}, "structure": {"cell": {"a": 5.152, "c": 36.022}, "sites": [["Fr", "2a", 0, 0, 0], ["Fr", "4e", 0, 0, 0.2006], ["Fr", "4e", 0, 0, 0.407], ["H", "2b", 0, 0, 0.5], ["Br", "4e", 0, 0, 0.0994], ["Br", "4e", 0, 0, 0.3036]], "relaxed_in": "r²SCAN+rVV10", "before_relaxation": {"source": "a guess, made by putting other elements into another crystal's structure, with its cell estimated from like compounds, by learned potentials and a fit to DFT's volumes", "space_group": "I4/mmm", "cell": {"a": 5.23, "c": 36.652}, "sites": [["Fr", "2a", 0, 0, 0], ["Fr", "4e", 0, 0, 0.2004], ["Fr", "4e", 0, 0, 0.4058], ["H", "2b", 0, 0, 0.5], ["Br", "4e", 0, 0, 0.0997], ["Br", "4e", 0, 0, 0.3023]]}}, "notes_on_the_results": {"notes": ["DFT reaches this structure both by itself and after a learned potential has taken the relaxation's first steps. No distortion of lower symmetry was looked for, except any that an order of spins or orbitals brings, so the crystal may be unstable against one.", "The formation energy is relative to bcc Fr (a calculated form, as the solid has never been made), H₂ molecules and solid Br₂.", "The relaxed crystal is itself among the listed phases, one built by analogy with a form of Cs₅HBr₄.", "No moments survive from a start with parallel spins.", "The band gap is indirect, from the zone-boundary point k = (0.5, 0, 0.5) to the zone-boundary point k = (0, 0, 1). The least direct gap lies at the zone-boundary point k = (0.5, 0, 0.5). Here k is in the reciprocal axes of the conventional cell."]}, "run_times": {"relaxation_and_ground_state": ["The learned potential PET-MAD, first guess at the structure, which DFT may not use (10 atoms): 7 s on 4 vCPUs (AMD EPYC).", "r²SCAN+rVV10 single point, 3 runs (10 atoms, 25 k-points): from 24 s to 68 s (spin-polarised) on 4 vCPUs, summing to 2.3 min.", "r²SCAN+rVV10 relaxation, 3 runs (10 atoms, 25 k-points): from 61 s (3 steps) to 2.2 min (6 steps) on 4 vCPUs (Intel Xeon), summing to 4.6 min.", "r²SCAN+rVV10 relaxation (10 atoms, 81 k-points, 2 steps): 25 s on 16 vCPUs (Intel Xeon).", "r²SCAN+rVV10 single point with band energies (10 atoms, 25 k-points, bands at 30 k-points): 12 s on 16 vCPUs (Intel Xeon).", "r²SCAN+rVV10 single point with band energies (10 atoms, 25 k-points, bands at 16 k-points): 26 s on 4 vCPUs (Intel Xeon).", "r²SCAN+rVV10+SOC single point with band energies (10 atoms, 25 k-points, bands at 9 k-points): 54 s on 16 vCPUs (Intel Xeon).", "Together these used 54 vCPU-minutes."]}}